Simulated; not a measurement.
{"formula": "AcWN3", "space_group": "R3c", "property": "orbital make-up of the electronic states", "method": {"name": "r²SCAN, with Löwdin's projections of the states", "program": "our DFT code", "known_error": "In our tests on 61 crystals, our DFT code and VASP agreed within 0.05 eV on a centre and 1 point on a share nine times in ten, but another choice of orbitals often changes a share by 10 to 60% of itself, and typically moves a centre by 0.1 eV, or by 0.3 for an early metal's d and 0.7 for a metal's p."}, "notes": ["Our DFT code projects the states on free atoms' orbitals, made orthogonal by Löwdin's method, and our own script averages over energy, so counts and shares are approximate.", "A shell's centre is the mean energy of the middle 80% of its filled states, over all its element's atoms, and its marks are the means around their 10% and 90% points. Its count includes its share of the bonds, so a formally empty shell has one too.", "What a shell has below the lowest energy that is counted, as in the 2s bands of N, O and F, is left out, so its count can be short.", "Energies are from the valence-band top, and states are counted down to −12 eV. A shell may have gaps between its marks, so its centre is a mean and needn't be a level. Weight in a distant band can pull a mark far out, and the centre too.", "The shares of the highest filled and the lowest empty state are means over any states that are degenerate with them. Those within 0.3 eV can differ, since a flatter band nearby can outweigh that state.", "The rest of the states lies in shells that aren't named, such as most elements' outer s, or in no orbital, as between the atoms. Most metals' empty p shells aren't projected on, so their neighbours' counts and shares take in part of that weight.", "The d shell of Ac is wide enough to take in part of the neighbours' states, so its weight in the filled states can be too high.", "The f shell of Ac is empty in the free atom, so its count is mixed in from other states, and its weight in the filled states depends much on the projection.", "r²SCAN puts the empty f levels of Ac too low, so their share of the lowest empty states can be too high.", "These states are calculated without spin–orbit coupling, which would split W 5d.", "The remaining notes are on the crystal's structure and ground state.", "The gap in r²SCAN is typically 20 to 30% too narrow, by our tests.", "With spin–orbit coupling a gap in r²SCAN is usually too narrow, so it needn't be nearer the real one than the gap without."], "caution": "The crystal's structure or ground state is in some doubt; see the notes after the results.", "values": {"filled_shells": {"Ac 6d": {"electrons_per_atom": 1.1, "centre_eV": -3.28, "lower_mark_eV": -5.3, "upper_mark_eV": -1.1}, "Ac 5f": {"electrons_per_atom": 0.4, "centre_eV": -2.59, "lower_mark_eV": -5.2, "upper_mark_eV": -0.8}, "W 5d": {"electrons_per_atom": 3.4, "centre_eV": -4.33, "lower_mark_eV": -5.7, "upper_mark_eV": -2.3}, "N 2p": {"electrons_per_atom": 4.0, "centre_eV": -2.87, "lower_mark_eV": -5.4, "upper_mark_eV": -0.8}}, "shares_within_0.3_eV_of_the_valence_band_top_percent": {"N 2p": 90, "Ac 6d": 4, "Ac 5f": 4, "W 5d": 1, "the rest": 2}, "shares_within_0.3_eV_of_the_conduction_band_bottom_percent": {"W 5d": 54, "N 2p": 28, "Ac 6d": 10, "Ac 5f": 4, "the rest": 5}, "shares_of_the_highest_filled_state_percent": {"N 2p": 92, "Ac 5f": 6, "Ac 6d": 1, "the rest": 1}, "shares_of_the_lowest_empty_state_percent": {"W 5d": 53, "N 2p": 29, "Ac 6d": 10, "Ac 5f": 4, "the rest": 4}}, "structure": {"cell": {"a": 5.755, "c": 14.215}, "sites": [["Ac", "6a", 0, 0, 0], ["W", "6a", 0, 0, 0.2453], ["N", "18b", -0.0008, 0.4827, 0.0171]], "relaxed_in": "r²SCAN", "starting_structure": "a guess, made by putting other elements into another crystal's structure, and relaxing or resizing it with learned potentials"}, "ground_state": {"method": "r²SCAN", "program": "our DFT code", "energy_above_hull_meV_per_atom": 0, "magnetic_order": "none"}, "notes_on_the_results": {"notes": ["The remaining notes are on the crystal's structure and ground state.", "Learned potentials relaxed some other structures of this formula and put them higher, and DFT didn't calculate them, so one may still be lower."]}, "run_times": {"this_property": ["Our DFT code, r²SCAN single point with density of states (10 atoms, 6×6×6 k-mesh, 12×12×12 k-mesh for the density of states): 36 s on 16 vCPUs (Intel Xeon)."]}}